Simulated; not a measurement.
{"property": "cleavage with guests", "host": "Ru", "host_structure": "hcp", "plane": "(0 0 0 1)", "guest": "Ta on Ru sites", "coverage": "1.75 per nm², which is 1 in 9 of the plane's own cells", "series": ["The cleavage of hcp Ru on (0 0 0 1), with guests on Ru sites, 1 in 9 cells", "The cleavage of hcp Ru on (0 0 0 1), with Ta on Ru sites"], "definition": "The guests lie in an ordered sheet at the cut. The work of separation is the energy to part the crystal at a cut, per unit area, and so is the sum of the two new faces' energies. The rigid one moves the two sides apart with no atom relaxed, and the traction is its slope with the opening. The relaxed work's change for each guest is the guest's energy on the new face less that in the crystal, which is the segregation energy in Rice and Wang's theory of embrittlement. A negative one weakens the crystal. The number of guests is fixed, as in a fast fracture, and every cell is neutral. The relaxed work takes them from their lowest form in the crystal to their lowest on a face, and the rigid one parts the crystal as it has relaxed around them. The rigid values are those of one cut. The cut one layer further along, or one that leaves the guests on the other half, can be weaker. Other defects of the same atoms in the crystal, such as an interstitial guest beside a vacancy, weren't searched, and may be lower. The z axis is the plane's normal, so a slab's upper face is (0 0 0 1).", "method": "r²SCAN in VASP 6.6.1 (a patched build), on 72 sites that are 17.0 Å thick, in a cell of 8.11 × 8.11 Å at 60°, with about 12.5 Å of vacuum once they're apart. The learned potential PET-MAD ranked the plane's cuts, of which r²SCAN's lowest was taken, and searched the clean faces for a reconstruction in this cell. It then relaxed the guest from the faces' outermost Ru sites, and from each sort of Ru site in the crystal, in 22 relaxations. r²SCAN relaxed the lowest forms, and every value and structure here is DFT's. In the crystal the plane's lattice and the cell's lean were held, and its height relaxed on the coarser mesh, so the traction at no opening isn't quite zero. Moments were tried with the guest in the crystal and on a face. In the guest's relaxations, the host's own atoms were given moments only on a face whose clean form has some. Proposed forms in which a layer peels off, or a whole dense plane of a clean face slides onto other sites, were left out, since in a metastable crystal they begin another phase. The slab's middle, with 18 of its atoms, was held as in the crystal. The rest was relaxed on 12 k-points, and the energy is on 36 k-points, with Methfessel–Paxton smearing of 0.16 eV and, where its faces differ, a dipole correction. A relaxation had that only if the slab has a gap and its two vacuum levels differ by over 1 eV. The closed cell has the same points in the plane, and its cut was opened by lengthening its third vector, with fewer points along that as it opens, which can move the curve's tail by up to 3% of the work. All values are from plane waves to 600 eV and the PAW datasets Ru_sv_GW and Ta_sv_GW. Stresses were corrected for the basis's Pulay stress. Moments, parallel on each face, were tried on any d elements among the atoms that lose bonds. A magnetic state is given if it's over 4 meV lower, so where moments are just setting in, a traction can be too high by a few per cent of the peak. PBEsol, RPBE and r²SCAN+rVV10 repeated the key energies, and the traction at r²SCAN's peak, as single points on its structures, strained to their own lattices, but for r²SCAN+rVV10, which is on r²SCAN's. The other functionals had the starting moments of r²SCAN's magnetic states, and tried no others. Bader's charges are from critic2. Neighbours are listed out to 3.22 Å, or to 1.22 times the nearest one's distance if that is more, and gaps are those on the k-mesh. There is no spin–orbit coupling, zero-point motion or temperature.", "known_errors": "On the cases calculated so far, the main method missed its check against published measurements, most of them taken from abstracts or at second hand: against solutes' measured enthalpies of segregation to elements' surfaces, the sign was right in 63 of 69. The size was off by 85% (0.33 eV) at the median of 30, and typically 1.7 times the measured one, and the order was right in 87% of the pairs whose measurements differ by over 30%. In a few tests, a finer k-mesh, a thicker slab or single points in a second code, our DFT code, moved a guest's change in the relaxed work by about 0.01 eV, or under 1% of its cell's work. A harder search of 9 random cases moved none by over 0.01 eV. Those forms are included, but a face, or a guest on a site, may have a lower one too. The changes in the rigid work and the traction depend far more on the guest's form, and on how it lies to the cut: with N in AlN, two equally low forms give the first as 0.0 and −1.0 eV. ", "doubts": ["Some of these results are doubtful; see the notes after them."], "change_in_the_relaxed_work_eV_per_guest": {"r2SCAN": -0.32, "PBEsol": -0.39, "RPBE": -0.25, "r2SCAN+rVV10": -0.37}, "agreement_on_that_change": "The methods agree on the sign. They span 0.14 eV, or 42% of their mean size.", "change_in_the_relaxed_work_percent": {"r2SCAN": -1.6, "PBEsol": -1.8, "RPBE": -1.4, "r2SCAN+rVV10": -1.6}, "change_in_the_rigid_work_eV_per_guest": {"r2SCAN": -0.24, "PBEsol": -0.3, "RPBE": -0.17, "r2SCAN+rVV10": -0.26}, "change_in_the_peak_traction_percent": {"r2SCAN": -1.9, "PBEsol": -2.0, "RPBE": -1.9, "r2SCAN+rVV10": -1.9}, "agreement_on_the_traction's_change": "The methods agree on the sign. They span 0.1 percentage points, or 5% of their mean size.", "relaxed_work_of_separation_J_per_m2": {"with_guests": {"r2SCAN": 5.61, "PBEsol": 5.98, "RPBE": 4.77, "r2SCAN+rVV10": 6.4}, "clean": {"r2SCAN": 5.7, "PBEsol": 6.09, "RPBE": 4.84, "r2SCAN+rVV10": 6.5}}, "peak_traction_GPa": {"with_guests": {"r2SCAN": 38.8, "PBEsol": 41.2, "RPBE": 34.2, "r2SCAN+rVV10": 41.1}, "clean": {"r2SCAN": 39.5, "PBEsol": 42.1, "RPBE": 34.8, "r2SCAN+rVV10": 41.9}}, "cut": {"bonds_broken_in_the_cell": "27 Ru–Ru of 2.64 Å", "outermost_atoms": "9 Ru on both faces", "gap_between_its_atomic_planes_ang": 2.13}, "perfect_crystal_r2SCAN": {"space_group": "P6_3/mmc (194)", "conventional_cell_to_which_the_indices_refer": {"a_ang": 2.704, "c_ang": 4.26, "gamma": 120.0}, "atoms": [{"element": "Ru", "neighbours_ang": "6 Ru at 2.641, 6 Ru at 2.704", "bader_charge_e": 0.0}]}, "guest_in_the_crystal_r2SCAN": {"distance_from_the_cut's_middle_ang": 1.07, "neighbours_ang": "6 Ru at 2.680, 6 Ru at 2.728", "bader_charge_e": 1.38, "expansion_along_the_normal_on_the_coarser_mesh_ang": 0.06, "that_on_the_finer_mesh_estimated_from_its_remaining_stress_ang": 0.04, "starts_on_the_coarser_mesh": [{"start": "one of the search's", "ended": "as the one given"}], "structure": {"cell_ang": [[8.113, 0.0, 0.0], [4.056, 7.026, 0.0], [0.0, 0.0, 17.104]], "atoms_ang": ["Ru -1.352 -0.792 1.101", "Ru -1.352 0.781 3.201", "Ru -1.352 -0.781 5.345", "Ru -1.352 0.781 7.483", "Ru -1.352 -0.781 9.621", "Ru -1.352 0.781 11.765", "Ru -1.352 -0.792 13.865", "Ru 0.010 1.567 1.101", "Ru -0.002 3.131 3.222", "Ru 0.001 1.562 5.345", "Ru 0.000 3.124 7.483", "Ru 0.001 1.562 9.621", "Ru -0.002 3.131 11.744", "Ru 0.010 1.567 13.865", "Ru 0.006 3.146 16.035", "Ru 1.354 3.902 1.080", "Ru 1.343 5.462 3.222", "Ru 1.353 3.903 5.353", "Ru 1.350 5.464 7.483", "Ru 1.353 3.903 9.613", "Ru 1.343 5.462 11.744", "Ru 1.354 3.902 13.886", "Ru 1.335 5.447 16.035", "Ru 1.348 -0.778 1.069", "Ru 1.358 0.774 3.222", "Ru 1.351 -0.780 5.344", "Ru 1.353 0.780 7.483", "Ru 1.351 -0.780 9.621", "Ru 1.358 0.774 11.744", "Ru 1.348 -0.778 13.897", "Ru 1.376 0.774 16.035", "Ru 2.704 1.563 1.080", "Ru 2.704 3.123 3.216", "Ru 2.704 1.562 5.353", "Ru 2.704 3.123 7.483", "Ru 2.704 1.562 9.613", "Ru 2.704 3.123 11.750", "Ru 2.704 1.563 13.886", "Ru 2.704 3.123 16.035", "Ru 4.054 3.902 1.080", "Ru 4.065 5.462 3.222", "Ru 4.056 3.903 5.353", "Ru 4.058 5.464 7.483", "Ru 4.056 3.903 9.613", "Ru 4.065 5.462 11.744", "Ru 4.054 3.902 13.886", "Ru 4.074 5.447 16.035", "Ru 4.060 -0.778 1.069", "Ru 4.050 0.774 3.222", "Ru 4.057 -0.780 5.344", "Ru 4.055 0.780 7.483", "Ru 4.057 -0.780 9.621", "Ru 4.050 0.774 11.744", "Ru 4.060 -0.778 13.897", "Ru 4.033 0.774 16.035", "Ru 5.398 1.567 1.101", "Ru 5.411 3.131 3.222", "Ru 5.408 1.562 5.345", "Ru 5.409 3.124 7.483", "Ru 5.408 1.562 9.621", "Ru 5.411 3.131 11.744", "Ru 5.398 1.567 13.865", "Ru 5.402 3.146 16.035", "Ru 6.760 3.898 1.069", "Ru 6.760 5.464 3.205", "Ru 6.760 3.902 5.344", "Ru 6.760 5.464 7.483", "Ru 6.760 3.902 9.621", "Ru 6.760 5.464 11.761", "Ru 6.760 3.898 13.897", "Ru 6.760 5.464 16.035", "Ta -1.352 0.781 16.035"]}}, "guest_on_a_face_r2SCAN": {"face": "upper", "height_over_the_host's_outermost_atom_ang": 0.05, "neighbours_ang": "3 Ru at 2.642, 6 Ru at 2.747", "bader_charge_e": 1.22, "work_function_eV": {"upper_face": 4.95, "lower_face": 5.0}, "starts_on_the_coarser_mesh": [{"start": "one of the search's", "ended": "as the one given"}], "structure": {"cell_ang": [[8.113, 0.0, 0.0], [4.056, 7.026, 0.0], [0.0, 0.0, 27.4]], "atoms_ang": ["Ru -1.351 -0.779 6.312", "Ru -1.351 0.780 8.356", "Ru -1.351 -0.782 10.493", "Ru -1.351 0.780 12.641", "Ru -1.351 -0.781 14.771", "Ru -1.351 0.780 16.926", "Ru -1.351 -0.774 19.049", "Ru 0.000 1.560 6.312", "Ru 0.002 3.122 8.358", "Ru 0.002 1.562 10.493", "Ru 0.001 3.122 12.641", "Ru 0.001 1.561 14.771", "Ru -0.005 3.126 16.903", "Ru -0.005 1.558 19.049", "Ru 0.014 3.163 21.117", "Ru 1.352 3.904 6.309", "Ru 1.354 5.463 8.358", "Ru 1.351 3.904 10.498", "Ru 1.353 5.464 12.641", "Ru 1.353 3.903 14.771", "Ru 1.347 5.468 16.903", "Ru 1.352 3.903 19.039", "Ru 1.325 5.432 21.117", "Ru 1.353 -0.781 6.311", "Ru 1.354 0.781 8.358", "Ru 1.352 -0.780 10.496", "Ru 1.353 0.780 12.641", "Ru 1.353 -0.781 14.771", "Ru 1.353 0.774 16.903", "Ru 1.348 -0.778 19.065", "Ru 1.395 0.771 21.117", "Ru 2.705 1.560 6.309", "Ru 2.705 3.122 8.360", "Ru 2.705 1.559 10.498", "Ru 2.705 3.122 12.641", "Ru 2.705 1.561 14.771", "Ru 2.705 3.122 16.908", "Ru 2.705 1.560 19.039", "Ru 2.705 3.122 21.076", "Ru 4.059 3.904 6.309", "Ru 4.057 5.463 8.358", "Ru 4.059 3.904 10.498", "Ru 4.057 5.464 12.641", "Ru 4.057 3.903 14.771", "Ru 4.063 5.468 16.903", "Ru 4.058 3.903 19.039", "Ru 4.086 5.432 21.117", "Ru 4.058 -0.781 6.311", "Ru 4.057 0.781 8.358", "Ru 4.059 -0.780 10.496", "Ru 4.057 0.780 12.641", "Ru 4.057 -0.781 14.771", "Ru 4.058 0.774 16.903", "Ru 4.063 -0.778 19.065", "Ru 4.016 0.771 21.117", "Ru 5.411 1.560 6.312", "Ru 5.409 3.122 8.358", "Ru 5.409 1.562 10.493", "Ru 5.410 3.122 12.641", "Ru 5.410 1.561 14.771", "Ru 5.416 3.126 16.903", "Ru 5.416 1.558 19.049", "Ru 5.396 3.163 21.117", "Ru 6.762 3.903 6.311", "Ru 6.762 5.464 8.361", "Ru 6.762 3.901 10.496", "Ru 6.762 5.464 12.641", "Ru 6.762 3.903 14.771", "Ru 6.762 5.464 16.923", "Ru 6.762 3.897 19.065", "Ru 6.762 5.464 21.139", "Ta -1.351 0.780 21.186"]}}, "clean_slab_r2SCAN": {"work_function_eV": 5.0, "largest_move_from_the_crystal's_sites_ang": 0.06}, "rigid_opening_with_guests_r2SCAN": {"columns": ["opening_ang", "energy_J_per_m2", "traction_GPa"], "rows": ["0 | 0.0 | 0.7", "0.25 | 0.492 | 32.5", "0.45 | 1.215 | 38.5", "0.52 | 1.484 | 38.8", "0.65 | 1.979 | 38.0", "0.9 | 2.873 | 33.5", "1.4 | 4.234 | 21.3", "2.2 | 5.314 | 7.56", "apart | 5.812 | –"]}, "rigid_opening_clean_r2SCAN": {"columns": ["opening_ang", "energy_J_per_m2", "traction_GPa"], "rows": ["0 | 0.0 | -0.06", "0.25 | 0.507 | 33.6", "0.45 | 1.249 | 39.3", "0.51 | 1.483 | 39.5", "0.65 | 2.026 | 38.6", "0.9 | 2.931 | 33.9", "1.4 | 4.303 | 21.4", "2.2 | 5.389 | 7.56", "apart | 5.878 | –"]}, "notes_on_the_results": {"doubts": ["A trial of moments didn't converge, so a lower magnetic state may have been missed."]}, "run_times": ["r²SCAN relaxation of the crystal, in VASP (2 atoms): 491 s on 16 vCPUs (AMD EPYC).", "a search of cuts and their faces on the learned potential PET-MAD (8 atoms): 147 s on 16 vCPUs (AMD EPYC).", "r²SCAN relaxation of a slab, in VASP (8 atoms): 353 s on 16 vCPUs (AMD EPYC).", "r²SCAN trial of moments, in VASP (8 atoms): 485 s on 16 vCPUs (AMD EPYC).", "r²SCAN relaxation of a slab, from a shake, in VASP (8 atoms): 817 s on 16 vCPUs (AMD EPYC).", "a search of faces in a wider cell on the learned potential PET-MAD (72 atoms): 321 s on 16 vCPUs (AMD EPYC).", "r²SCAN relaxation of a slab, in VASP, 2 runs (72 atoms): 6,030 to 8,288 s each on 32 vCPUs (AMD EPYC).", "r²SCAN trial of moments, in VASP, 3 runs (72 atoms): 7,753 to 16,305 s each on 32 vCPUs (AMD EPYC).", "r²SCAN relaxation of a slab, from a shake, in VASP (72 atoms): 21,205 s on 32 vCPUs (Intel Xeon).", "a search of a guest's sites on the learned potential PET-MAD (72 atoms): 101 s on 16 vCPUs (Intel Xeon).", "r²SCAN single point of the closed cell, in VASP, 3 runs (72 atoms): 3,033 to 9,363 s each on 32 vCPUs (AMD EPYC, Intel Xeon).", "r²SCAN single point of a slab, in VASP, 4 runs (72 atoms): 10,568 to 28,818 s each on 32 vCPUs (AMD EPYC, Intel Xeon).", "r²SCAN single point of a partly opened cut, in VASP, 14 runs (72 atoms): 3,334 to 8,022 s each on 32 vCPUs (AMD EPYC, Intel Xeon).", "PBEsol relaxation of the crystal, in VASP (2 atoms): 73 s on 16 vCPUs (AMD EPYC).", "PBEsol single point of the closed cell, in VASP, 2 runs (72 atoms): 3,542 to 4,237 s each on 32 vCPUs (AMD EPYC).", "PBEsol single point of a slab, in VASP, 4 runs (72 atoms): 3,314 to 8,747 s each on 32 vCPUs (AMD EPYC, Intel Xeon).", "PBEsol single point of a partly opened cut, in VASP, 2 runs (72 atoms): 4,013 to 5,012 s each on 32 vCPUs (AMD EPYC).", "RPBE relaxation of the crystal, in VASP (2 atoms): 80 s on 16 vCPUs (AMD EPYC).", "RPBE single point of the closed cell, in VASP, 2 runs (72 atoms): 3,327 to 4,861 s each on 32 vCPUs (AMD EPYC, Intel Xeon).", "RPBE single point of a slab, in VASP, 4 runs (72 atoms): 3,818 to 8,893 s each on 32 vCPUs (AMD EPYC).", "RPBE single point of a partly opened cut, in VASP, 2 runs (72 atoms): 3,809 to 4,408 s each on 32 vCPUs (AMD EPYC).", "r²SCAN+rVV10 single point of the closed cell, in VASP, 2 runs (72 atoms): 3,480 to 3,886 s each on 32 vCPUs (AMD EPYC).", "r²SCAN+rVV10 single point of a slab, in VASP, 4 runs (72 atoms): 3,790 to 10,907 s each on 32 vCPUs (AMD EPYC, Intel Xeon).", "r²SCAN+rVV10 single point of a partly opened cut, in VASP, 2 runs (72 atoms): 4,068 to 6,841 s each on 32 vCPUs (AMD EPYC).", "r²SCAN relaxation of the crystal with its guest, in VASP (72 atoms): 5,837 s on 32 vCPUs (AMD EPYC)."]}